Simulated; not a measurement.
{"film": "amorphous Ga–Zn oxide (Ga:Zn = 1:2)", "defect": "one added F", "method": "Plane-wave PAW DFT in our DFT code, at the one k-point (¼, ¼, ¼) and at the film's own fixed lattice. r²SCAN found the structures, with the middle of a smooth cutoff at 330 eV in the searches and then at 540 eV. HSE06, DD-PBE0 and HISS are single points at those structures, at 510 eV. DD-PBE0 has 1/ε∞ = 0.302 of exact exchange, by the film's calculated ε∞, and HISS is a double range-separated hybrid. An even number of electrons was relaxed without spin, and then tested for a lower magnetic state in r²SCAN, but not in the hybrids. \"HSE06, relaxed\" is no single point, but has each structure converged again in HSE06. At each charge DFT relaxed starting structures about the site. Where a first round of those gave a form of the wanted sort, with an even number of electrons, a learned potential proposed more. The lowest form of that sort was taken, which needn't be the lowest in the cell. Where hops were searched, it then settled, step by step, into any lower minimum that it reaches with its charge kept, either over less than 0.2 eV or, if that minimum is no hop away, by a way no higher than its lowest hop. The film wasn't annealed about it. Only the ion F⁻ was searched, between the film's atoms or in the place of an O that it pushes out. The first starts lay within about 3.5 Å of the chosen O, and were followed wherever they relaxed to. A hop moves the defect by over 1.5 Å, or changes which anions are bonded to each other. It keeps its charge all the way, and in r²SCAN has a barrier back of at least 0.15 eV. Ways on which the charge leaves for a band weren't aimed at, and don't count. A move of under 2.5 Å counts only if the ion both loses a metal and gains one. Changing places with an O was hardly searched. A hop may only cross the void that it's in, and leaving that can take several times as much, so the lowest doesn't show how mobile it is. A hop's barrier is r²SCAN's highest saddle over the start, with no zero-point energy or correction for images. Where it has several, those within 0.1 eV of that one were tested too, and some lower ones, as where its prefactor is large. Its rate adds the waiting time over any of them that lengthens the wait by a quarter or more in some method. An untested one may still be the slowest. A rate is along that one way, and counts no time in any minimum but the start. A hop's end may fall further. A single hop may be undone, so these aren't the activation energies of diffusion. Rates are from harmonic transition-state theory with quantum modes and no thermal expansion, times Skodje and Truhlar's tunnelling factor for a parabolic barrier. A prefactor is one saddle's rate divided by exp(−barrier/kT), so it includes the zero-point energy, which the barrier leaves out. Every method's rate has r²SCAN's prefactor, in which any other mode within 15 cm⁻¹ of zero counts as 15. A hop is a site's lowest of its sort in r²SCAN, even where the defect would sooner ionise. A site has no value where none of that sort was converged, and may have none where its search suggests a lower one, so those that have one needn't be typical. Nor has it one in a method in which the hop is shallow, with a filled level at its start or a counted saddle over the conduction edge or within 0.3 eV of it. Of a site's hops that end with the same sort of bonds among anions, only the lowest counts, and none does where a lower way was left unjoined. Two sites that lead to one form and hop count once. Each quantity is over the sites that have it in all the methods shown, if there are at least four, and a method that lacks over a fifth of its sites isn't shown. Any groups are by the metals about the defect's anion at the start.", "film's_making": "The film is modelled by 7 cubic, periodic and stoichiometric cells of 156 atoms, with no surface and no hydrogen of their own. A learned potential cooled each from a melt, at 30 K/ps from 1,900 to 700 K, at no pressure. Most compositions were cooled more slowly, but those like this one then tend to crystallise. 1 more of this film's cells was dropped for beginning to crystallise. r²SCAN relaxed the cells to zero pressure, though a cube keeps a shear stress of about 1 GPa, and aged them: it put a vacancy (neutral, and +2) or a proton at each O, or a hydride beside each metal atom, relaxed, undid that and relaxed again, and kept any form that was over 0.04 eV lower with no O–O or metal–metal bond. A wider search can still find lower ones. A sputtered or ALD film isn't made so, and its structure may differ.", "known_errors": {"hops": "At 14 sites of seven such defects in two compositions, r²SCAN's search was repeated with about twice the starts and paths. Two, of F and Cl in an O's place, found lower starts and hadn't ended. Of the others' 14 lowest barriers, eight stayed within 0.05 eV, and six fell, by 3 to 23%, so a lower hop is often missed. Converged again in cells four times as large, in r²SCAN at the lower cutoff, 13 barriers moved by 0.06 eV (root mean square; 4% of their mean), and one of them by about 20%. Another, which moves 26 atoms, didn't converge there. At the same structures, 94 r²SCAN barriers, none of them O₂'s, differed in VASP by 0.05 eV (root mean square; 4% of their mean), and the oxide ion's by 9%. Against the RPA at the same structures, 131 barriers of F, Cl, N₂ and the oxide ion differed by 8% in r²SCAN, 4% in HSE06, 5% in DD-PBE0 and 14% in HISS (root mean squares, over their mean of 1.3 eV). These defects' prefactors weren't tested, and nor was the harmonic approximation."}, "lab_check": {"hops": "We know of no measured barrier or rate that is surely this defect's, so these values are unchecked."}, "density_g/cm³": 5.14, "sites": "14 in 7 cells, each an O that was chosen at random, apart from its cell's others", "of_which_are_in_a_lower_form_of_their_cell,_to_which_the_defect_led,_and_needn't_be_typical": 1, "sites_at_which_a_hop_was_found,_by_charge": {"−1": 14}, "the barrier of the lowest hop found at charge −1 (F moves to another place), in eV": {"sites": 11, "mean": {"r²SCAN": 0.92, "HSE06": 0.94, "DD-PBE0": 0.97, "HISS": 1.02, "HSE06, relaxed": 0.94}, "standard_deviation": {"r²SCAN": 0.34, "HSE06": 0.37, "DD-PBE0": 0.38, "HISS": 0.42, "HSE06, relaxed": 0.36}, "least": {"r²SCAN": 0.47, "HSE06": 0.49, "DD-PBE0": 0.49, "HISS": 0.51, "HSE06, relaxed": 0.48}, "most": {"r²SCAN": 1.54, "HSE06": 1.63, "DD-PBE0": 1.7, "HISS": 1.84, "HSE06, relaxed": 1.6}, "HSE06's_mean_by_the_metals": {"GaZn2": "0.99 at 3 sites", "Zn3": "0.90 at 6 sites"}}, "log10 of the rate per second of the lowest hop found at charge −1 (F moves to another place), at 100 °C": {"sites": 10, "mean": {"r²SCAN": 1.0, "HSE06": 0.7, "DD-PBE0": 0.4, "HISS": -0.4, "HSE06, relaxed": 0.8}, "standard_deviation": {"r²SCAN": 4.7, "HSE06": 5.1, "DD-PBE0": 5.3, "HISS": 5.7, "HSE06, relaxed": 5.0}}, "log10 of the rate per second of the lowest hop found at charge −1 (F moves to another place), at 250 °C": {"sites": 10, "mean": {"r²SCAN": 4.5, "HSE06": 4.3, "DD-PBE0": 4.0, "HISS": 3.5, "HSE06, relaxed": 4.3}, "standard_deviation": {"r²SCAN": 3.4, "HSE06": 3.6, "DD-PBE0": 3.8, "HISS": 4.1, "HSE06, relaxed": 3.6}}, "log10 of the rate per second of the lowest hop found at charge −1 (F moves to another place), at 400 °C": {"sites": 10, "mean": {"r²SCAN": 6.4, "HSE06": 6.3, "DD-PBE0": 6.1, "HISS": 5.7, "HSE06, relaxed": 6.3}, "standard_deviation": {"r²SCAN": 2.6, "HSE06": 2.8, "DD-PBE0": 2.9, "HISS": 3.2, "HSE06, relaxed": 2.8}}}